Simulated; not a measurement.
{"subject": "Segregation of Ge to the Σ3 (111)[1-10] symmetric tilt boundary of Cu (fcc)", "series": ["Guests at the Σ3 (111)[1-10] symmetric tilt boundary of Cu (fcc), in which the guest changes", "Ge at the grain boundaries of Cu (fcc), in which the boundary changes", "Ge at the Σ3 (111)[1-10] symmetric tilt boundary of fcc metals, in which the host changes"], "method": "Plane-wave PAW r²SCAN, at a cutoff of 450 eV, with no spin–orbit coupling, zero-point energy or entropy. The periodic cell has 144 sites and one guest for every 0.66 nm² of the boundary, 8.8 Å from its images. Its size is fixed, and its second boundary, whose atoms are held, is 12.4 Å away. The learned potential PET-MAD proposed forms at the boundary from 15 starts. r²SCAN relaxed 2 of those forms, mostly the likeliest to be lowest. The perfect crystal, in a cell of 108 sites, was searched likewise. The starts had the guest both on sites and in holes, and an atom that it replaces goes to the perfect crystal. A guest beside a vacancy wasn't tried, and a large one may lie lower there. Relaxations ran to 0.015 eV/Å, looser than the program's default, on 6 k-points with a Gaussian smearing of 0.25 eV. Each energy is a single point on 35 k-points, at a smearing of 0.15 eV, with a search for lower electronic states, extrapolated to no smearing. In those the program solves a few k-points and interpolates to the rest, which isn't its default, and the search's trials take a coarser mesh. The other cells' meshes are about as dense. The other methods are such single points on r²SCAN's lowest structures, scaled to their own volume of Cu: PBEsol (360 eV, lengths × 0.9964) and RPBE (360 eV, lengths × 1.0269). Neighbours are an element's atoms up to 1.25 times as far as its nearest. A segregation energy is a form's energy less that of the guest's lowest form in the perfect crystal, so a negative one means that the boundary binds it. Whether the guest would dissolve or precipitate isn't tested.", "known_errors": "In our tests on 14 cases in metals, twice the area moved the lowest segregation energy by 0.04 eV on average (6% of the mean size, and at most 0.20 eV), and the change in the work of separation by 0.05 eV on average (5% of the mean size, and at most 0.39 eV). Harder searches on other potentials found a form over 0.05 eV lower, in the bulk or at the boundary, in none of 40 random cases, and on the faces in 1 of 40.", "lab_check": "This sort missed its lab check, of segregation energies in metals. Differences between guests' enthalpies in one metal were off by 0.43 eV, or 139% of their measured size. The median of three of our higher-energy boundaries stood for a polycrystal. Ours is the lowest site's energy at 0 K, while a measurement is made hot, and averages over many sites.", "clean_boundary": {"method": "r²SCAN", "crystal": "fcc", "sigma": 3, "disorientation_deg": 60.0, "energy_J_m2": 0.024, "excess_volume_A": -0.0, "work_of_separation_J_m2": 3.15, "roomiest_hole_radius_A": 1.79, "roomiest_hole_radius_in_the_bulk_A": 1.79, "repeat_in_coincidence_cells": 1, "found_by": "A search of 3,379 trials on interatomic potentials, ranked by the learned PET-MAD, varied the grains' slide, the boundary's number of atoms and its repeat, at the crystal's composition. r²SCAN relaxed the lowest candidates, and this is the lowest of those that ended soundly, or the simplest that ties with it."}, "in_the_perfect_crystal": [{"form": "in place of Cu", "r²SCAN": {"site_without_the_guest": {"neighbours": "12 Cu at a mean 2.53 Å", "Voronoi_volume_A3": 11.4}, "guest_to_neighbours_A": {"Cu": [2.55, 2.55, 2.55, 2.55, 2.55, 2.55, 2.55, 2.55, 2.55, 2.55, 2.55, 2.55]}, "guest_Voronoi_volume_A3": 11.8, "largest_move_of_the_host_A": 0.03, "guest_Bader_charge_e": -0.03}}], "at_the_boundary": [{"form": "in place of Cu, on the plane", "such_places_per_nm2": 18.06, "r²SCAN": {"site_without_the_guest": {"neighbours": "12 Cu at a mean 2.53 Å", "Voronoi_volume_A3": 11.4}, "guest_to_neighbours_A": {"Cu": [2.55, 2.55, 2.55, 2.55, 2.55, 2.55, 2.55, 2.55, 2.55, 2.55, 2.56, 2.56]}, "guest_Voronoi_volume_A3": 11.7, "largest_move_of_the_host_A": 0.06, "guest_Bader_charge_e": -0.04}}, {"form": "in place of Cu, 2.1 Å from the plane", "such_places_per_nm2": 36.13, "r²SCAN": {"site_without_the_guest": {"neighbours": "12 Cu at a mean 2.53 Å", "Voronoi_volume_A3": 11.4}, "guest_to_neighbours_A": {"Cu": [2.55, 2.55, 2.55, 2.55, 2.55, 2.55, 2.55, 2.55, 2.55, 2.55, 2.56, 2.56]}, "guest_Voronoi_volume_A3": 11.7, "largest_move_of_the_host_A": 0.05, "guest_Bader_charge_e": -0.04}}], "lowest_form": {"segregation_energy_eV": {"r²SCAN": -0.01, "PBEsol": -0.01, "RPBE": 0.0}, "agreement": "In r²SCAN, PBEsol and RPBE the value is within 0.05 eV of zero."}, "cohesion": {"method": "The cell is parted at the weakest cut that was found for the clean boundary (others may be as weak) by 13 Å of vacuum, with a dipole correction, and relaxed. The change in the work of separation is the guest's energy on the faces less that in its lowest form at the boundary (Rice and Wang's measure), so a positive one strengthens it and a negative one embrittles it. This is ideal brittle parting, with no plasticity, and it matters only as far as the guest gathers there. r²SCAN relaxed 1 of the potential's forms on the faces.", "lab_check": "This sort passed its lab check, of the sign of a guest's effect on cohesion in metals. Most of those measurements are loose, and the size of the change is unchecked.", "with_the_guest_in_its_lowest_form_on_or_just_under_either_face": {"form": "in place of Cu, 0.2 Å beyond the outermost plane of a face", "r²SCAN": {"site_without_the_guest": {"neighbours": "9 Cu at a mean 2.52 Å"}, "guest_to_neighbours_A": {"Cu": [2.54, 2.54, 2.54, 2.54, 2.54, 2.54, 2.69, 2.69, 2.69]}, "largest_move_of_the_host_A": 0.04, "guest_Bader_charge_e": -0.1, "change_in_work_function_eV": -0.03, "segregation_energy_eV": -0.85}, "change_in_work_of_separation_eV_per_guest": {"r²SCAN": -0.83, "PBEsol": -0.77, "RPBE": -0.64}, "at_this_coverage": {"r²SCAN": {"J_m2": -0.2, "percent_of_the_clean_work": -6.4}}, "agreement": "The methods agree on the sign. In r²SCAN, PBEsol and RPBE it lowers the work of separation of the boundary. They span 0.19 eV, or 23% of the largest."}, "with_the_guest_left_where_that_cut_finds_it": "the same form"}, "structure": {"about": "The lowest form at the boundary, relaxed in r²SCAN, in Å, from the guest outwards. The boundary is normal to z.", "cell": [[7.585, -4.379, 0.0], [7.585, 4.379, 0.0], [0.0, 0.0, 24.772]], "atoms": "Ge 0.00 0.00 0.00; Cu 2.55 0.00 0.00; Cu 1.27 2.21 0.00; Cu -1.28 -2.20 0.00; Cu 1.28 -2.20 0.00; Cu -1.27 2.21 0.00; Cu -2.55 0.00 0.00; Cu -1.27 0.73 -2.08; Cu -1.27 0.73 2.09; Cu 0.00 -1.47 -2.09; Cu 1.28 0.73 -2.09; Cu 0.01 -1.48 2.09; Cu 1.28 0.73 2.09; Cu -2.53 -1.47 2.08; Cu 0.00 2.93 2.08; Cu 0.00 2.93 -2.08; Cu -2.53 -1.47 -2.08; Cu 2.54 -1.47 -2.08; Cu 2.54 -1.47 2.08; Cu 3.79 2.19 0.00; Cu 0.00 -4.38 0.00; Cu -3.79 2.19 0.00; Cu -2.53 2.92 -2.07; Cu -3.79 0.73 -2.07; Cu -3.79 0.73 2.08; Cu -2.53 2.92 2.08; Cu -1.25 -0.74 -4.14; Cu 0.01 1.45 -4.14; Cu -1.25 -0.74 4.14; Cu 0.01 1.45 4.14; Cu 3.80 0.73 -2.07; Cu 3.80 0.73 2.08; Cu 1.27 -0.73 -4.14; Cu 1.27 -0.74 4.14; Cu 5.06 0.00 0.00; Cu -5.06 0.00 0.00; Cu -2.52 1.46 -4.14; Cu -2.52 1.45 4.14; Cu 0.01 -2.93 -4.14; Cu 2.54 1.46 -4.14; Cu 0.01 -2.93 4.14; Cu 2.54 1.46 4.14; Cu -5.05 -1.46 2.08; Cu -5.05 -1.46 -2.07; Cu -3.78 -0.73 -4.14; Cu -1.26 3.64 -4.14; Cu -1.26 3.64 4.14; Cu -3.78 -0.73 4.14; Cu 1.28 3.64 -4.14; Cu -2.52 -2.93 -4.14; Cu -2.52 -2.93 4.14; Cu 1.28 3.64 4.14; Cu 3.80 -0.73 -4.14; Cu 3.80 -0.73 4.14; Cu 0.01 -0.01 -6.20; Cu 0.02 -0.01 6.21; Cu -6.31 0.73 -2.07; Cu -6.31 0.72 2.08; Cu -5.05 1.45 -4.14; Cu -5.05 1.45 4.14; Cu -2.51 -0.01 -6.20; Cu -1.25 2.18 -6.20; Cu -2.51 -0.01 6.20; Cu -1.25 2.18 6.20; Cu 6.32 0.73 -2.07; Cu -1.25 -2.20 -6.20; Cu 1.28 2.18 -6.20; Cu 6.32 0.72 2.08; Cu 1.28 2.18 6.20; Cu -1.25 -2.20 6.20; Cu 1.28 -2.20 -6.20; Cu 2.54 -0.01 -6.20; Cu 2.54 -0.01 6.20; Cu 1.28 -2.20 6.20; Cu -3.78 2.18 -6.20; Cu -3.78 2.18 6.20; Cu -3.78 -2.20 -6.20; Cu 0.01 4.37 -6.20; Cu 0.01 4.37 6.20; Cu -3.78 -2.20 6.20; Cu -5.04 -0.01 -6.20; Cu -5.04 -0.01 6.20; Cu 5.07 -0.01 -6.20; Cu 5.07 -0.01 6.20; Cu -1.24 0.72 -8.26; Cu -1.24 0.72 8.26; Cu 0.02 -1.47 -8.26; Cu 1.28 0.72 -8.26; Cu 1.28 0.72 8.26; Cu 0.02 -1.47 8.26; Cu -2.51 -1.47 -8.26; Cu 0.02 2.91 -8.26; Cu -2.51 -1.47 8.26; Cu 0.02 2.91 8.26; Cu 2.55 -1.47 -8.26; Cu 2.55 -1.47 8.26; Cu -2.51 2.91 -8.26; Cu -3.77 0.72 -8.26; Cu -3.77 0.72 8.26; Cu -2.51 2.91 8.26; Cu -1.24 -3.66 -8.26; Cu 2.55 2.91 -8.26; Cu -1.24 -3.66 8.26; Cu 3.81 0.72 -8.26; Cu 3.81 0.72 8.26; Cu -5.04 -1.47 8.26; Cu -6.30 0.72 -8.26; Cu -6.30 0.72 8.26; Cu 0.03 1.44 -10.32; Cu -1.24 -0.75 -10.32; Cu 0.03 1.45 10.32; Cu -1.24 -0.74 10.32; Cu 1.29 -0.74 -10.32; Cu 1.29 -0.74 10.32; Cu -2.50 1.44 -10.32; Cu -2.50 1.45 10.32; Cu 0.03 -2.94 -10.32; Cu 2.56 1.45 -10.32; Cu 0.03 -2.93 10.32; Cu 2.55 1.45 10.32; Cu -3.77 -0.75 -10.32; Cu -1.24 3.63 -10.32; Cu -3.77 -0.75 10.32; Cu -1.24 3.63 10.32; Cu -2.50 -2.93 -10.32; Cu 1.29 3.63 -10.32; Cu -2.50 -2.93 10.32; Cu 1.29 3.63 10.32; Cu 3.82 -0.74 -10.32; Cu 3.82 -0.74 10.32; Cu -5.03 1.44 -10.32; Cu -5.03 1.44 10.32; Cu 0.03 -0.02 -12.39; Cu -1.23 2.17 -12.39; Cu -2.50 -0.02 -12.39; Cu 1.30 2.17 -12.39; Cu -1.23 -2.21 -12.39; Cu 1.30 -2.21 -12.39; Cu 2.56 -0.02 -12.39; Cu -3.76 2.17 -12.39; Cu -3.76 -2.21 -12.39; Cu 0.03 4.36 -12.39; Cu -5.02 -0.02 -12.39; Cu 5.09 -0.02 -12.39"}, "run_times": ["relaxations with the learned potential PET-MAD, which propose the guest's sites, 3 runs (108 to 144 atoms): 85 to 174 s each on 16 vCPUs (AMD EPYC, Intel Xeon).", "r²SCAN relaxation, 8 runs (108 to 144 atoms): 84 to 586 s each on 8 vCPUs (AMD EPYC).", "r²SCAN single point, with a search for lower electronic states, in the DFT code, 5 runs (108 to 144 atoms): 354 to 921 s each on 16 vCPUs (AMD EPYC).", "r²SCAN single point, with a search for lower electronic states, in the DFT code (108 atoms): 36 s on one H200.", "PBEsol stresses of the perfect crystal, for its lattice, in the DFT code (1 atoms): 4 s on 16 vCPUs (AMD EPYC).", "PBEsol single point, with a search for lower electronic states, in the DFT code, 2 runs (108 atoms): 317 to 319 s each on 8 vCPUs (AMD EPYC).", "RPBE stresses of the perfect crystal, for its lattice, in the DFT code (1 atoms): 5 s on 16 vCPUs (AMD EPYC).", "RPBE single point, with a search for lower electronic states, in the DFT code, 2 runs (108 atoms): 344 to 466 s each on 8 vCPUs (AMD EPYC).", "PBEsol single point, with a search for lower electronic states, in the DFT code, 2 runs (144 atoms): 351 to 800 s each on 16 vCPUs (AMD EPYC, Intel Xeon).", "RPBE single point, with a search for lower electronic states, in the DFT code, 2 runs (144 atoms): 362 to 515 s each on 16 vCPUs (AMD EPYC).", "r²SCAN relaxation, 2 runs (144 atoms): 144 to 849 s each on 16 vCPUs (AMD EPYC, Intel Xeon).", "r²SCAN relaxation (144 atoms): 17 s on one H100.", "r²SCAN single point, with a search for lower electronic states, in the DFT code (144 atoms): 64 s on one H100.", "PBEsol single point, with a search for lower electronic states, in the DFT code (144 atoms): 33 s on one H100.", "PBEsol single point, with a search for lower electronic states, in the DFT code (144 atoms): 35 s on one H200.", "RPBE single point, with a search for lower electronic states, in the DFT code (144 atoms): 32 s on one H100.", "RPBE single point, with a search for lower electronic states, in the DFT code (144 atoms): 42 s on one H200."]}